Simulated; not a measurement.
{"formula": "Ba12Cu6Al", "space_group": "Im-3", "property": "magnetic ground state among collinear orders", "method": {"name": "r²SCAN", "program": "dft", "known_error": "On metals with no moment on V to Ni or in an f shell in our tests, it told rightly whether a magnet has a net moment or is an antiferromagnet in 4 of 7, gave moments to 7 of 18 that have no magnetic order, and made weak magnets' moments several times too large. Its competing phases and elements may have used any of our builds. Put on one zero, their energies agreed within 0.13 meV per atom in nine of ten, but about one magnetic run in fifty ended in another state."}, "notes": ["The polarisation is averaged over about 0.1 eV."], "caution": "Some of these results are doubtful; see the notes after them.", "values": {"magnetic_order": "ferromagnetic", "kind_of_order_is_decided_in_this_method": true, "net_moment_μB_per_formula_unit": 1.31, "magnetisation_T": 0.02, "spin_polarisation_at_fermi_level_percent": 1, "list_of_orders": [{"order": "parallel spins", "energy_meV_per_magnetic_atom": 0}, {"order": "no moments", "energy_meV_per_magnetic_atom": 12.7}]}, "structure": {"cell": {"a": 11.453}, "sites": [["Ba", "24g", 0, 0.182, 0.3027], ["Cu", "12e", 0.1061, 0, 0.5], ["Al", "2a", 0, 0, 0]], "relaxed_in": "r²SCAN", "starting_structure": "a guess, made by putting other elements into a known structure and scaling its cell"}, "ground_state": {"method": "r²SCAN", "program": "dft", "energy_above_hull_meV_per_atom": 70}, "notes_on_the_results": {"notes": ["By their coarse meshes of k-points, the list's energies can be several meV off.", "The moment lies between the atoms. DFT often gives a metal weak moments that the real one lacks, so this one's may not be real.", "This is the lowest state found from seven collinear starts. The list's distances and energies, per Ba, are from rougher runs with fewer k-points, on the structure relaxed from parallel spins. With the two compared states relaxed and with the full k-points, the best other state lies 10.7 meV per Ba higher. Most of the moment lies outside the spheres of the atoms that count as magnetic, so these energies aren't couplings between those atoms' spins."]}}